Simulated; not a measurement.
{"formula": "K3WN3", "space_group": "Cmcm", "property": "band gap", "method": {"name": "HSE06, without phonons or spin–orbit coupling, but for the values that name the coupling", "program": "dft", "known_error": "In our tests on 150 semiconductors to which it gave 1 to 4 eV, HSE06 missed the measured gap by 0.3 eV on average, and was up to about 1 eV too narrow in ionic ones."}, "notes": ["The change that spin–orbit coupling makes to the gap is from HSE06 made self-consistent with it.", "Coordinates of k are in the reciprocal axes of the conventional cell."], "values": {"band_gap_eV": 2.49, "gap_type": "indirect", "valence_top_at": "zone-boundary point k = (0.5, 0.5, 0)", "conduction_bottom_at": "Γ", "least_direct_gap_eV": 2.58, "least_direct_gap_at": "Γ", "band_gap_with_spin_orbit_eV": 2.47, "least_direct_gap_with_spin_orbit_eV": 2.55}, "structure": {"cell": {"a": 12.137, "b": 7.096, "c": 6.458}, "sites": [["K", "4c", 0, 0.3618, 0.25], ["K", "8e", 0.2363, 0, 0], ["W", "4c", 0, 0.8493, 0.25], ["N", "4a", 0, 0, 0], ["N", "8g", 0.1229, 0.7021, 0.25]], "relaxed_in": "r²SCAN", "starting_structure": "a guess, made by putting other elements into another crystal's structure, and relaxing or resizing it with learned potentials"}, "ground_state": {"method": "r²SCAN", "program": "dft", "energy_above_hull_meV_per_atom": 0, "band_gap_eV": 1.85, "band_gap_with_spin_orbit_eV": 1.83, "magnetic_order": "none"}, "run_times": {"this_property": ["HSE06 single point with band energies, 2 runs (14 atoms): 15 s (3×3×3 k-mesh, bands at 1 k-point) and 18 s (36 k-points, bands at 5 k-points) on 16 vCPUs (AMD EPYC).", "HSE06+SOC single point with band energies (14 atoms, 3×3×3 k-mesh, bands at 1 k-point): 1.8 min on 16 vCPUs (Intel Xeon).", "Together these used 37 vCPU-minutes."]}}